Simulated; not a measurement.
{"series": "Adsorption of water and the alcohols, ROH, on TiN(111), with a full layer of O in the places of the next N", "what_changes": "the group R", "about": "These values are gathered from the members' own records, and the series may have further members that aren't given here. A pair of members is compared in the methods that have both. The methods disagree on it if two put it in opposite orders, each by more than any stated margin, and it's otherwise too close to tell if one is within that margin. Signs are counted likewise. A percentage is null where the mean size is within the margin. Agreement between methods doesn't show that they're right.", "quantities": [{"quantity": "adsorption energy, in eV", "methods_and_checks": ["Plane-wave PAW DFT, with one adsorbate in a periodic slab's cell. A learned potential proposed the poses, r²SCAN+rVV10 relaxed the best, and the other functionals took its lowest structure, which they relaxed again on metals and left as it was elsewhere, so another form may be lower in them. Each value is for the lowest structure found in which the adsorbate stays whole, counted from the clean slab and the free adsorbate, and is negative for binding. A member that reacted in every start, or in effect in its lowest structure, is missing. Reactions weren't searched for and no barrier was calculated, so a member with no remark on a lower product may be only metastable too. Members can also differ in their cell, as each one's coverage shows, and unlike surfaces in their slab's thickness and in how fully they're ended."], "members": [{"member": "H2O", "note": "1.1 per nm²; O bonded to the surface's Ti at 2.30 Å; its class is unchecked against measurements; its own record has a doubt", "r²SCAN+rVV10": -0.28, "rev-vdW-DF2": -0.18, "vdW-DF2": -0.65, "RPBE": 0.08}, {"member": "MeOH", "note": "1.1 per nm²; O bonded to the surface's Ti at 2.22 Å; its class is unchecked against measurements; its own record has a doubt", "r²SCAN+rVV10": -0.49, "rev-vdW-DF2": -0.38, "vdW-DF2": -0.92, "RPBE": -0.14}, {"member": "EtOH", "note": "1.1 per nm²; O bonded to the surface's Ti at 2.18 Å; its class is unchecked against measurements; its own record has a doubt", "r²SCAN+rVV10": -0.54, "rev-vdW-DF2": -0.42, "vdW-DF2": -1.06}, {"member": "iPrOH", "note": "1.1 per nm²; O bonded to the surface's Ti at 2.05 Å, with 3 Ti–N bonds of the slab opened; its class is unchecked against measurements", "r²SCAN+rVV10": -0.65, "rev-vdW-DF2": -0.54, "vdW-DF2": -1.16}, {"member": "BuOH", "note": "1.1 per nm²; O bonded to the surface's Ti at 2.05 Å, with 3 Ti–N bonds of the slab opened; its class is unchecked against measurements", "r²SCAN+rVV10": -0.74, "rev-vdW-DF2": -0.62, "vdW-DF2": -1.24}], "agreement": {"margin": 0.05, "all methods": {"on_each_member's_sign": {"agree": 4, "disagree": 1}, "on_each_pair's_order": {"agree": 9, "disagree": 0, "too_close_to_tell": 1}}, "rev-vdW-DF2 against r²SCAN+rVV10": {"on_each_member's_sign": {"agree": 5, "disagree": 0}, "on_each_pair's_order": {"agree": 9, "disagree": 0, "too_close_to_tell": 1}, "mean_difference": 0.112, "mean_absolute_difference_as_percent_of_the_mean_size": 20.7, "mean_absolute_difference_in_changes_between_members_as_percent_of_their_mean_size": 4.6}, "vdW-DF2 against r²SCAN+rVV10": {"on_each_member's_sign": {"agree": 5, "disagree": 0}, "on_each_pair's_order": {"agree": 9, "disagree": 0, "too_close_to_tell": 1}, "mean_difference": -0.466, "mean_absolute_difference_as_percent_of_the_mean_size": 86.3, "mean_absolute_difference_in_changes_between_members_as_percent_of_their_mean_size": 35.2}, "RPBE against r²SCAN+rVV10": {"on_each_member's_sign": {"agree": 1, "disagree": 1}, "on_each_pair's_order": {"agree": 1, "disagree": 0}, "mean_difference": 0.355, "mean_absolute_difference_as_percent_of_the_mean_size": 92.2, "mean_absolute_difference_in_changes_between_members_as_percent_of_their_mean_size": 4.8}}}]}